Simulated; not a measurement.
{"material": "I4/mmm ZrAl₃(101) on C2/c VS₄(11-1)", "family": "metals on semiconductors and insulators", "design": {"substrate": "VS4", "film": "ZrAl3", "fit": 1}, "method": "One abrupt interface between two stoichiometric slabs in vacuum, at 0 K, with the film strained to the substrate. Indices are on the axes of each space group's standard setting. Each crystal was relaxed beforehand in r²SCAN+rVV10 in VASP. The learned potential PET-MAD ranked its faces and endings, and with D3 chose the arrangement, and but for magnetic metals and some other magnets set the film's thinning and inner displacements and each slab's far face, which DFT holds as they are. r²SCAN+rVV10 in our DFT code (PAW, 480 eV, dipole correction) relaxed up to 6 Å on each side of the interface, and the same atoms of each slab alone, for up to three pairs of endings. The values are those of the pair with the highest work of separation less the cost of its two cuts, which is the potential's less what the bare slabs gain in DFT. Band edges are those of the unstrained bulk crystals in HSE06, plus any spin–orbit shift from r²SCAN in VASP, lined up by the atoms' potentials in each slab's middle, and followed to the interface along any field there.", "check_against_measurements": {"summary": "The barriers were compared with published measurements on 249 pairs, whatever face was measured and with a pair's two barriers related by its measured gap, and were 0.45 eV off for electrons and 0.53 for holes (root mean square), with the largest misses on wide gaps. Their differences between two substrates under one metal beat predicting none, though for electrons only narrowly without the gaps of over 5 eV, but those between two metals on one substrate didn't: they were 0.44 eV off against 0.38, though 70% of those measured at 0.2 eV or more had the right sign. The works were compared with those of 62 pairs, mostly from liquid drops on ceramics or glass and then raised by 28% (the median by which the solid metals' calculated surface energies exceed their liquids' measured surface tensions), and were 0.76 J/m² too high on average, most of all on nitrides, SiC and diamond, and their differences were worse than predicting none (1.04 against 0.54 J/m²). The dipole is unchecked. Where two metals' barriers were calculated to differ by 0.65 eV or more, the measured difference was typically a third of that, so a ranking of metals is the calculation's, and may not hold in real contacts. The 25 electron barriers that were calculated at 0.6 eV or less, with 1.5 eV or more for holes, were 0.5 eV too low on average. About a fifth of the library was added after this comparison: most of its magnets, ordered alloys and semimetals, every crystal of over 24 atoms, and those with Pr, Nd or a noble gas. Eleven electron barriers with those metals, seven of them Cr's, were then 0.77 eV off, or 0.43 without Cr on BN, which was 2.2 eV too low. Three more were stopped unfinished.", "properties": {"electron barrier": {"bar": "missed, with an error in a change of substrate of 0.63 eV, against a bar of 0.40 and 1.31 for predicting no change", "least_change_taken_as_resolved": "0.65 eV"}, "hole barrier": {"bar": "missed, with an error in a change of substrate of 0.80 eV, against a bar of 0.40 and 1.71 for predicting no change", "least_change_taken_as_resolved": "0.8 eV"}}, "failed": {"a barrier's change between two metals on one substrate": "an error of 0.44 eV, against a bar of 0.40 and 0.38 for predicting no change", "work of separation": "an error in a change of 1.04 J/m², against a bar of 0.45 and 0.54 for predicting no change"}}, "known_limit": "Against measurements of liquid metals on crystals with a gap, this method's works of separation did worse than predicting no change. They are those of ideal, clean faces, and can be many times the measured ones, above all on diamond, SiC and nitrides.", "warnings": ["Nothing tests how far the two crystals would react in time, or whether this interface could be grown. Other faces, endings or oxygen contents can give very different values."], "caution": "Some of these results are doubtful; see the notes after them.", "substrate": {"formula": "VS4", "space_group": "C2/c", "lattice_lengths_A": [12.632, 10.431, 6.786], "face": "(11-1)", "cells_in_the_ending": 1, "outer_planes_before_relaxing": "S₃, S₂ at 0.6 Å, S₃ at 1.1 Å, V₄ at 1.9 Å", "on_the_relaxed_bare_face": "each element's outermost atom lies at a depth of 0.0 Å for S and 1.9 Å for V", "hse06_gap_eV": 1.56, "r2scan_rvv10_gap_without_spin_orbit_coupling_eV": 1.04, "spin_orbit_coupling_included": false, "bare_ionisation_energy_eV": 5.35, "bare_electron_affinity_eV": 3.8}, "film": {"formula": "ZrAl3", "space_group": "I4/mmm", "lattice_lengths_A": [3.994, 3.994, 17.179], "face": "(101)", "cells_in_the_ending": 1, "outer_planes_before_relaxing": "Al, Zr at 0.5 Å, Al at 1.0 Å, Zr at 1.4 Å", "on_the_relaxed_bare_face": "each element's outermost atom lies at a depth of 0.0 Å for Al and 0.3 Å for Zr", "note": "The lattice lengths are the unstrained crystal's, and the bare levels the strained film's.", "bare_work_function_eV": 4.22}, "fit": "4 cells of ZrAl₃(101) on 2 of VS₄(11-1), with [010] along [1-10], in 147.7 Å² and 256 atoms; the film is strained by +4.6% and +0.2% in the plane and −1.4% along its normal", "values": {"electron_barrier_eV": 0.82, "hole_barrier_eV": 0.74, "work_of_separation_J_per_m2": 2.28, "shortest_distance_across_A": 2.2, "interface_dipole_eV": -0.39}, "standard_errors": {}, "definitions": {"electron_barrier_eV": "The substrate's conduction edge less the Fermi level.", "hole_barrier_eV": "The Fermi level less the substrate's valence edge.", "work_of_separation_J_per_m2": "The energy to part the interface into two relaxed slabs, with the film still strained.", "shortest_distance_across_A": "The shortest distance between an atom of the substrate and one of the film.", "interface_dipole_eV": "How far joining raises the film's levels against the substrate's, from where a common vacuum level puts them."}, "search": ["the learned potential PET-MAD, with D3's dispersion, relaxed 48 placings of 3 pairs of endings, and has a work of separation of 2.43 J/m² for this one", "VS₄ ends, before relaxing and in one cell of its face, in S₃, S₂ at 0.6 Å, S₃ at 1.1 Å, V₄ at 1.9 Å", "ZrAl₃ ends, before relaxing and in one cell of its face, in Al, Zr at 0.5 Å, Al at 1.0 Å, Zr at 1.4 Å"], "other_endings": ["in the same DFT with ZrAl₃ ending in Al, Al at 0.5 Å, Zr at 1.0 Å, Al at 1.5 Å, which ranks 0.11 J/m² behind: electron barrier 0.84 eV, hole barrier 0.72 eV, dipole −0.44 eV and work of separation 2.12 J/m², with a bare work function of 4.20 eV for ZrAl₃ and Al–S nearest across (its joined cell's furthest atom, of S, moved 3.29 Å; less sure, for a rearranged joined cell and the start of a reaction or of mixing)", "in the same DFT with ZrAl₃ ending in Al, Al at 0.5 Å, Al at 1.0 Å, Zr at 1.5 Å, which ranks 0.16 J/m² behind: electron barrier 0.92 eV, hole barrier 0.64 eV, dipole −0.32 eV and work of separation 2.07 J/m², with a bare work function of 4.40 eV for ZrAl₃ and Al–S nearest across (its joined cell's furthest atom, of S, moved 2.47 Å; less sure, for a rearranged joined cell and the start of a reaction or of mixing)"], "bonding": "shortest distance across 2.20 Å (Al–S, the film's atom first); contacts within 1.17 times their covalent radii and 0.7 Å of both atoms' shortest: Al–S 8.8 per nm² at 2.20–2.57 Å, Zr–S 12.9 per nm² at 2.57–3.03 Å", "structure": {"cell_A": [[8.191, 0.0, 0.0], [0.771, 18.032, 0.0], [0.0, 0.0, 46.08]], "symbols": "S S S S S S S S V V V V S S S S S S S S S S S S S S S S V V V V S S S S S S S S S S S S S S S S V V V V S S S S S S S S S S S S S S S S V V V V S S S S S S S S S S S S S S S S V V V V S S S S S S S S S S S S S S S S V V V V S S S S S S S S S S S S S S S S V V V V S S S S S S S S S S S S S S S S V V V V S S S S S S S S Al Al Al Al Zr Al Zr Al Al Al Al Al Zr Al Zr Al Al Al Al Al Zr Al Zr Al Al Al Al Al Zr Al Zr Al Al Al Al Al Zr Al Zr Al Al Al Al Al Zr Al Zr Al Al Al Al Al Zr Al Zr Al Al Al Al Al Zr Al Zr Al Al Al Al Al Zr Al Zr Al Al Al Al Al Zr Al Zr Al Al Al Al Al Zr Al Zr Al Al Al Al Al Zr Al Zr Al", "substrate_atoms": 160, "positions_from_the_learned_potential_A": [[8.23, 4.47, 6.54], [1.7, 1.77, 6.53], [4.49, 8.75, 6.56], [3.17, 3.03, 7.12], [5.24, 5.63, 7.18], [7.13, 3.15, 7.6], [3.03, 7.84, 7.63], [7.68, 7.79, 7.64], [7.26, 5.57, 8.4], [1.18, 3.15, 8.4], [2.95, 1.05, 8.41], [5.44, 7.63, 8.42], [5.03, 5.41, 9.18], [1.48, 5.37, 9.18], [5.19, 1.03, 9.21], [7.47, 7.57, 9.65], [0.95, 1.18, 9.7], [8.23, 4.45, 10.26], [2.45, 2.43, 10.26], [4.46, 8.75, 10.28], [1.91, 7.7, 12.08], [3.53, 5.01, 12.09], [5.95, 3.01, 12.09], [5.02, 6.27, 12.63], [7.11, 8.91, 12.68], [0.79, 6.42, 13.16], [4.52, 2.08, 13.17], [0.98, 2.04, 13.2], [0.93, 8.84, 13.94], [3.04, 6.4, 13.94], [4.82, 4.32, 13.95], [6.93, 1.88, 13.95], [6.88, 8.68, 14.68], [3.34, 8.64, 14.72], [7.07, 4.29, 14.73], [0.75, 1.81, 15.2], [2.84, 4.45, 15.26], [1.91, 7.71, 15.8], [4.33, 5.71, 15.8], [5.95, 3.01, 15.81], [3.46, 1.95, 17.7], [5.47, 8.28, 17.71], [7.89, 6.27, 17.71], [6.57, 0.52, 18.25], [0.47, 3.16, 18.31], [2.34, 0.67, 18.78], [6.46, 5.34, 18.79], [2.92, 5.31, 18.83], [2.48, 3.09, 19.56], [4.59, 0.65, 19.56], [6.76, 7.58, 19.57], [0.67, 5.15, 19.57], [0.24, 2.93, 20.31], [4.89, 2.89, 20.34], [0.82, 7.56, 20.35], [2.68, 5.08, 20.83], [4.78, 7.71, 20.88], [3.46, 1.96, 21.42], [6.27, 8.97, 21.42], [7.89, 6.28, 21.43], [4.45, 4.91, 23.71], [6.4, 2.52, 23.67], [0.83, 1.01, 24.21], [7.51, 3.75, 24.87], [3.71, 8.08, 23.82], [3.1, 3.78, 24.75], [7.74, 8.87, 24.56], [4.27, 8.41, 25.79], [3.47, 6.25, 25.29], [5.31, 3.41, 25.57], [7.19, 1.54, 25.67], [1.95, 8.7, 25.22], [1.27, 6.51, 25.55], [4.79, 5.32, 26.97], [1.94, 2.8, 27.54], [4.24, 8.63, 28.37], [4.88, 1.11, 26.08], [2.06, 5.84, 29.08], [6.46, 2.75, 27.6], [0.81, 17.89, 27.44], [8.62, 13.49, 6.54], [2.08, 10.79, 6.53], [4.88, 17.77, 6.56], [3.56, 12.05, 7.12], [5.62, 14.65, 7.18], [7.51, 12.16, 7.6], [3.41, 16.86, 7.63], [8.06, 16.8, 7.64], [7.64, 14.58, 8.4], [1.56, 12.16, 8.4], [3.34, 10.07, 8.41], [5.82, 16.65, 8.42], [5.41, 14.42, 9.18], [1.87, 14.39, 9.18], [5.58, 10.05, 9.21], [7.86, 16.59, 9.65], [1.33, 10.19, 9.7], [8.62, 13.46, 10.26], [2.83, 11.45, 10.26], [4.84, 17.76, 10.28], [2.3, 16.72, 12.08], [3.92, 14.03, 12.09], [6.34, 12.02, 12.09], [5.41, 15.29, 12.63], [7.5, 17.92, 12.68], [1.18, 15.44, 13.16], [4.91, 11.09, 13.17], [1.37, 11.06, 13.2], [1.32, 17.85, 13.94], [3.43, 15.42, 13.94], [5.21, 13.33, 13.95], [7.32, 10.9, 13.95], [7.27, 17.69, 14.68], [3.73, 17.65, 14.72], [7.46, 13.31, 14.73], [1.13, 10.83, 15.2], [3.23, 13.46, 15.26], [2.3, 16.73, 15.8], [4.72, 14.72, 15.8], [6.34, 12.03, 15.81], [3.85, 10.97, 17.7], [5.85, 17.29, 17.71], [8.27, 15.29, 17.71], [6.96, 9.54, 18.25], [0.86, 12.17, 18.31], [2.73, 9.69, 18.78], [6.84, 14.36, 18.79], [3.3, 14.32, 18.83], [2.87, 12.1, 19.56], [4.98, 9.67, 19.56], [7.14, 16.6, 19.57], [1.06, 14.16, 19.57], [0.63, 11.94, 20.31], [5.27, 11.9, 20.34], [1.2, 16.58, 20.35], [3.07, 14.09, 20.83], [5.16, 16.73, 20.88], [3.85, 10.98, 21.42], [6.65, 17.99, 21.42], [8.27, 15.3, 21.43], [5.92, 14.83, 23.5], [7.29, 12.09, 23.3], [1.02, 9.52, 23.31], [0.77, 13.01, 24.01], [2.83, 15.99, 23.75], [4.8, 13.51, 24.53], [8.41, 17.56, 24.48], [3.83, 0.01, 24.65], [4.53, 15.74, 25.4], [7.07, 13.41, 25.29], [8.44, 10.98, 25.04], [2.43, 17.38, 25.65], [2.28, 15.11, 25.48], [6.71, 15.59, 26.18], [1.98, 10.73, 26.39], [3.97, 16.89, 27.47], [6.65, 11.39, 26.4], [4.23, 13.25, 27.35], [8.56, 13.66, 27.45], [8.23, 8.58, 28.15], [1.87, 2.09, 39.55], [3.95, 3.89, 39.15], [2.01, 5.92, 38.62], [4.21, 8.08, 38.04], [2.25, 10.35, 37.64], [1.93, 3.38, 37.16], [4.06, 5.39, 36.68], [2.14, 7.64, 36.22], [4.28, 9.79, 35.74], [3.97, 2.9, 35.25], [2.01, 5.08, 34.75], [4.16, 7.19, 34.28], [2.21, 9.46, 33.78], [1.92, 2.43, 33.34], [4.06, 4.47, 32.91], [2.13, 6.77, 32.46], [4.23, 8.93, 31.91], [3.95, 2.02, 31.31], [2.01, 4.03, 31.1], [4.23, 6.32, 30.7], [2.16, 8.4, 29.96], [1.9, 1.55, 29.45], [3.93, 3.78, 28.95], [0.29, 6.36, 27.63], [4.31, 11.11, 39.55], [6.39, 12.9, 39.15], [4.44, 14.93, 38.62], [6.64, 17.1, 38.04], [3.91, 1.33, 37.64], [4.36, 12.4, 37.16], [6.49, 14.41, 36.68], [4.57, 16.66, 36.22], [5.94, 0.77, 35.74], [6.4, 11.92, 35.25], [4.44, 14.1, 34.75], [6.59, 16.21, 34.28], [3.88, 0.43, 33.74], [4.34, 11.47, 33.29], [6.46, 13.48, 32.84], [4.52, 15.71, 32.3], [6.66, 17.81, 31.87], [6.35, 11.0, 31.28], [4.38, 13.09, 30.9], [6.57, 15.33, 30.39], [4.61, 17.53, 29.91], [4.29, 10.57, 29.53], [6.44, 12.63, 28.75], [4.34, 14.93, 28.81], [5.97, 2.09, 39.55], [8.05, 3.89, 39.15], [6.1, 5.92, 38.62], [8.31, 8.08, 38.04], [6.34, 10.35, 37.64], [6.02, 3.38, 37.16], [8.15, 5.39, 36.68], [6.23, 7.64, 36.22], [8.37, 9.79, 35.74], [8.06, 2.9, 35.25], [6.1, 5.08, 34.75], [8.25, 7.19, 34.28], [6.32, 9.46, 33.77], [6.0, 2.43, 33.31], [8.13, 4.46, 32.9], [6.19, 6.77, 32.49], [8.35, 8.93, 31.9], [8.06, 2.04, 31.31], [6.06, 4.04, 30.94], [8.2, 6.32, 30.77], [6.29, 8.46, 29.98], [5.98, 1.55, 29.56], [8.27, 3.85, 29.08], [6.14, 5.83, 28.83], [8.4, 11.11, 39.55], [2.29, 12.9, 39.15], [8.53, 14.93, 38.62], [2.55, 17.1, 38.04], [8.0, 1.33, 37.64], [8.46, 12.4, 37.16], [2.39, 14.41, 36.68], [8.67, 16.66, 36.22], [1.84, 0.77, 35.74], [2.3, 11.92, 35.25], [8.53, 14.1, 34.75], [2.49, 16.21, 34.28], [7.98, 0.43, 33.72], [8.43, 11.47, 33.28], [2.35, 13.46, 32.87], [8.61, 15.74, 32.36], [2.6, 17.81, 31.87], [2.26, 10.97, 31.32], [8.48, 13.19, 30.85], [2.33, 15.27, 30.49], [8.73, 17.59, 29.98], [8.4, 10.56, 29.47], [2.29, 12.57, 28.88], [7.9, 15.73, 28.08]], "relaxed_positions_A": [[8.23, 4.47, 6.54], [1.7, 1.77, 6.53], [4.49, 8.75, 6.56], [3.17, 3.03, 7.12], [5.24, 5.63, 7.18], [7.13, 3.15, 7.6], [3.03, 7.84, 7.63], [7.68, 7.79, 7.64], [7.26, 5.57, 8.4], [1.18, 3.15, 8.4], [2.95, 1.05, 8.41], [5.44, 7.63, 8.42], [5.03, 5.41, 9.18], [1.48, 5.37, 9.18], [5.19, 1.03, 9.21], [7.47, 7.57, 9.65], [0.95, 1.18, 9.7], [8.23, 4.45, 10.26], [2.45, 2.43, 10.26], [4.46, 8.75, 10.28], [1.91, 7.7, 12.08], [3.53, 5.01, 12.09], [5.95, 3.01, 12.09], [5.02, 6.27, 12.63], [7.11, 8.91, 12.68], [0.79, 6.42, 13.16], [4.52, 2.08, 13.17], [0.98, 2.04, 13.2], [0.93, 8.84, 13.94], [3.04, 6.4, 13.94], [4.82, 4.32, 13.95], [6.93, 1.88, 13.95], [6.88, 8.68, 14.68], [3.34, 8.64, 14.72], [7.07, 4.29, 14.73], [0.75, 1.81, 15.2], [2.84, 4.45, 15.26], [1.91, 7.71, 15.8], [4.33, 5.71, 15.8], [5.95, 3.01, 15.81], [3.46, 1.95, 17.7], [5.47, 8.28, 17.71], [7.89, 6.27, 17.71], [6.57, 0.52, 18.25], [0.47, 3.16, 18.31], [2.34, 0.67, 18.78], [6.46, 5.34, 18.79], [2.92, 5.31, 18.83], [2.48, 3.09, 19.56], [4.59, 0.65, 19.56], [6.76, 7.58, 19.57], [0.67, 5.15, 19.57], [0.24, 2.93, 20.31], [4.89, 2.89, 20.34], [0.82, 7.56, 20.35], [2.68, 5.08, 20.83], [4.78, 7.71, 20.88], [3.46, 1.96, 21.42], [6.27, 8.97, 21.42], [7.89, 6.28, 21.43], [4.55, 4.97, 23.72], [6.4, 2.51, 23.69], [0.83, 0.96, 24.2], [7.55, 3.73, 24.86], [3.74, 8.12, 23.83], [3.17, 3.82, 24.7], [7.71, 8.88, 24.66], [4.29, 8.44, 25.83], [3.51, 6.31, 25.27], [5.34, 3.42, 25.59], [7.19, 1.49, 25.67], [1.98, 8.71, 25.26], [1.29, 6.48, 25.51], [4.82, 5.36, 27.0], [1.94, 2.85, 27.56], [4.25, 8.6, 28.38], [4.9, 1.11, 26.08], [2.05, 5.84, 29.06], [6.54, 2.75, 27.57], [0.81, 17.89, 27.41], [8.62, 13.49, 6.54], [2.08, 10.79, 6.53], [4.88, 17.77, 6.56], [3.56, 12.05, 7.12], [5.62, 14.65, 7.18], [7.51, 12.16, 7.6], [3.41, 16.86, 7.63], [8.06, 16.8, 7.64], [7.64, 14.58, 8.4], [1.56, 12.16, 8.4], [3.34, 10.07, 8.41], [5.82, 16.65, 8.42], [5.41, 14.42, 9.18], [1.87, 14.39, 9.18], [5.58, 10.05, 9.21], [7.86, 16.59, 9.65], [1.33, 10.19, 9.7], [8.62, 13.46, 10.26], [2.83, 11.45, 10.26], [4.84, 17.76, 10.28], [2.3, 16.72, 12.08], [3.92, 14.03, 12.09], [6.34, 12.02, 12.09], [5.41, 15.29, 12.63], [7.5, 17.92, 12.68], [1.18, 15.44, 13.16], [4.91, 11.09, 13.17], [1.37, 11.06, 13.2], [1.32, 17.85, 13.94], [3.43, 15.42, 13.94], [5.21, 13.33, 13.95], [7.32, 10.9, 13.95], [7.27, 17.69, 14.68], [3.73, 17.65, 14.72], [7.46, 13.31, 14.73], [1.13, 10.83, 15.2], [3.23, 13.46, 15.26], [2.3, 16.73, 15.8], [4.72, 14.72, 15.8], [6.34, 12.03, 15.81], [3.85, 10.97, 17.7], [5.85, 17.29, 17.71], [8.27, 15.29, 17.71], [6.96, 9.54, 18.25], [0.86, 12.17, 18.31], [2.73, 9.69, 18.78], [6.84, 14.36, 18.79], [3.3, 14.32, 18.83], [2.87, 12.1, 19.56], [4.98, 9.67, 19.56], [7.14, 16.6, 19.57], [1.06, 14.16, 19.57], [0.63, 11.94, 20.31], [5.27, 11.9, 20.34], [1.2, 16.58, 20.35], [3.07, 14.09, 20.83], [5.16, 16.73, 20.88], [3.85, 10.98, 21.42], [6.65, 17.99, 21.42], [8.27, 15.3, 21.43], [5.9, 14.83, 23.52], [7.29, 12.04, 23.3], [0.99, 9.45, 23.36], [0.77, 12.97, 24.0], [2.83, 15.94, 23.72], [4.78, 13.44, 24.46], [8.41, 17.51, 24.46], [3.82, -0.05, 24.69], [4.49, 15.66, 25.42], [7.03, 13.34, 25.29], [8.41, 10.98, 25.12], [2.42, 17.34, 25.64], [2.22, 15.05, 25.43], [6.71, 15.53, 26.17], [2.02, 10.77, 26.44], [3.96, 16.86, 27.46], [6.59, 11.36, 26.46], [4.24, 13.33, 27.33], [8.57, 13.61, 27.43], [8.29, 8.58, 28.14], [1.87, 2.11, 39.58], [3.95, 3.91, 39.19], [2.01, 5.94, 38.66], [4.21, 8.1, 38.08], [2.25, 10.37, 37.68], [1.93, 3.4, 37.2], [4.06, 5.41, 36.72], [2.14, 7.66, 36.26], [4.28, 9.81, 35.78], [3.97, 2.92, 35.29], [2.01, 5.1, 34.79], [4.16, 7.21, 34.32], [2.22, 9.46, 33.81], [1.91, 2.43, 33.39], [4.06, 4.47, 32.94], [2.13, 6.77, 32.48], [4.24, 8.95, 31.93], [3.97, 2.02, 31.31], [2.01, 3.99, 31.16], [4.26, 6.34, 30.74], [2.16, 8.38, 29.94], [1.9, 1.56, 29.46], [3.87, 3.89, 28.97], [0.31, 6.35, 27.57], [4.31, 11.13, 39.58], [6.39, 12.92, 39.19], [4.44, 14.96, 38.66], [6.64, 17.12, 38.08], [3.91, 1.35, 37.68], [4.36, 12.42, 37.2], [6.49, 14.43, 36.72], [4.57, 16.68, 36.26], [5.94, 0.79, 35.78], [6.4, 11.94, 35.29], [4.44, 14.12, 34.79], [6.59, 16.23, 34.32], [3.89, 0.43, 33.75], [4.34, 11.48, 33.34], [6.46, 13.49, 32.86], [4.53, 15.73, 32.34], [6.68, 17.82, 31.89], [6.35, 11.0, 31.31], [4.39, 13.13, 30.91], [6.57, 15.33, 30.43], [4.66, 17.57, 29.88], [4.28, 10.57, 29.5], [6.45, 12.64, 28.78], [4.33, 14.94, 28.84], [5.97, 2.11, 39.58], [8.05, 3.91, 39.19], [6.1, 5.94, 38.66], [8.31, 8.1, 38.08], [6.34, 10.37, 37.68], [6.02, 3.4, 37.2], [8.15, 5.41, 36.72], [6.24, 7.66, 36.26], [8.37, 9.81, 35.78], [8.06, 2.92, 35.29], [6.1, 5.1, 34.79], [8.25, 7.21, 34.32], [6.32, 9.48, 33.8], [6.01, 2.44, 33.33], [8.13, 4.47, 32.93], [6.2, 6.78, 32.53], [8.36, 8.96, 31.92], [8.05, 2.03, 31.33], [6.07, 4.05, 30.96], [8.19, 6.34, 30.8], [6.3, 8.48, 29.98], [5.99, 1.55, 29.53], [8.31, 3.89, 29.11], [6.17, 5.85, 28.87], [8.4, 11.13, 39.58], [2.29, 12.92, 39.19], [8.54, 14.96, 38.66], [2.55, 17.12, 38.08], [8.01, 1.35, 37.68], [8.46, 12.42, 37.2], [2.39, 14.43, 36.72], [8.67, 16.68, 36.26], [1.85, 0.79, 35.78], [2.31, 11.94, 35.29], [8.54, 14.12, 34.79], [2.5, 16.23, 34.32], [7.98, 0.44, 33.75], [8.43, 11.49, 33.32], [2.35, 13.48, 32.89], [8.62, 15.76, 32.41], [2.6, 17.78, 31.86], [2.28, 10.97, 31.35], [8.49, 13.22, 30.85], [2.28, 15.24, 30.48], [8.73, 17.59, 29.95], [8.41, 10.57, 29.48], [2.3, 12.55, 28.87], [7.89, 15.68, 28.09]], "largest_force_eV_per_A": 0.051}, "notes_on_the_results": {"warnings": ["The joined cell has rearranged, moving an atom of S in VS₄ by 3.9 Å and an atom of Al in ZrAl₃ by 2.1 Å, and another search could end elsewhere.", "The crystals have begun to react or mix, and the values include that. These atoms have lost at least half of their shortest bonds to their own crystal, and are bonded to the other: 11 S of VS₄ (from S to Al) and 2 S of VS₄ (from S to Zr)."]}, "run_times": ["structure search with the learned potential PET-MAD and D3 (256 atoms): 1,118 s on 16 vCPUs (AMD EPYC).", "r²SCAN+rVV10 potentials and edges of a bulk crystal in our DFT code (20 atoms): 10 s on 16 vCPUs (AMD EPYC).", "HSE06 band edges of a bulk crystal in our DFT code (20 atoms): 15 s on 16 vCPUs (AMD EPYC).", "r²SCAN+rVV10 relaxation of a slab in our DFT code, 7 runs (96 to 256 atoms): 80 to 1,810 s each on 16 vCPUs (AMD EPYC, Intel Xeon).", "r²SCAN+rVV10 single point of a slab in our DFT code, 3 runs (256 atoms): 185 to 281 s each on 60 vCPUs (AMD EPYC).", "r²SCAN+rVV10 single point of a slab in our DFT code, 4 runs (96 to 160 atoms): 39 to 158 s each on 16 vCPUs (AMD EPYC, Intel Xeon)."]}